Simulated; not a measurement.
{"formula": "Na2Au2P2S6", "space_group": "C2", "property": "orbital make-up of the electronic states", "method": {"name": "r²SCAN, with Löwdin's projections of the states", "program": "our DFT code", "known_error": "In our tests on 61 crystals, our DFT code and VASP agreed within 0.05 eV on a centre and 1 point on a share nine times in ten, but another choice of orbitals often changes a share by 10 to 60% of itself, and typically moves a centre by 0.1 eV, or by 0.3 for an early metal's d and 0.7 for a metal's p."}, "notes": ["Our DFT code projects the states on free atoms' orbitals, made orthogonal by Löwdin's method, and our own script averages over energy, so counts and shares are approximate.", "A shell's centre is the mean energy of the middle 80% of its filled states, over all its element's atoms, and its marks are the means around their 10% and 90% points. Its count includes its share of the bonds, so a formally empty shell has one too.", "Energies are from the valence-band top, and states are counted down to −12 eV, or −17 for P 3p and S 3p. A shell may have gaps between its marks, so its centre is a mean and needn't be a level. Weight in a distant band can pull a mark far out, and the centre too.", "The shares of the highest filled and the lowest empty state are means over any states that are degenerate with them. Those within 0.3 eV can differ, since a flatter band nearby can outweigh that state.", "These states are calculated without spin–orbit coupling, which would split Au 5d.", "The remaining notes are on the crystal's structure and ground state.", "The gap in r²SCAN is typically 20 to 30% too narrow, by our tests.", "With spin–orbit coupling a gap in r²SCAN is usually too narrow, so it needn't be nearer the real one than the gap without."], "caution": "Some of these results are doubtful; see the notes after them.", "structure": {"cell": {"a": 12.328, "b": 6.536, "c": 7.884, "beta": 120.83}, "sites": [["Na", "4c", 0.2111, 0, 0.7415], ["Au", "2a", 0, 0.2126, 0], ["Au", "2a", 0, 0.7342, 0], ["P", "4c", 0.0257, 0.4979, 0.6598], ["S", "4c", 0.0222, 0.2027, 0.3097], ["S", "4c", 0.1001, 0.709, 0.3404], ["S", "4c", 0.208, 0.5635, 0.8307]], "relaxed_in": "r²SCAN", "starting_structure": "a guess, made by putting other elements into another crystal's structure, and relaxing or resizing it with learned potentials"}, "values": {"filled_shells": {"Au 5d": {"electrons_per_atom": 9.6, "centre_eV": -2.9, "lower_mark_eV": -4.7, "upper_mark_eV": -1.3}, "P 3p": {"electrons_per_atom": 2.9, "centre_eV": null, "lower_mark_eV": null, "upper_mark_eV": -2.5}, "S 3p": {"electrons_per_atom": 4.6, "centre_eV": -2.64, "lower_mark_eV": -6.2, "upper_mark_eV": -0.5}}, "shares_within_0.3_eV_of_the_valence_band_top_percent": {"S 3p": 60, "Au 5d": 25, "P 3p": 1, "the rest": 14}, "shares_within_0.3_eV_of_the_conduction_band_bottom_percent": {"P 3p": 23, "S 3p": 16, "Au 5d": 3, "the rest": 58}, "shares_of_the_highest_filled_state_percent": {"S 3p": 56, "Au 5d": 30, "P 3p": 1, "the rest": 14}, "shares_of_the_lowest_empty_state_percent": {"P 3p": 25, "S 3p": 13, "Au 5d": 2, "the rest": 59}}, "ground_state": {"method": "r²SCAN", "program": "our DFT code", "energy_above_hull_meV_per_atom": 4, "magnetic_order": "none"}, "notes_on_the_results": {"notes": ["Part of P 3p lies far down, among the s bands, which pull its lower mark down to −13.3 eV, and can pull its centre too, which comes out at −7.09 eV, so neither is given as a value.", "The rest of the states lies in shells that aren't named, such as most elements' outer s, or in no orbital, as between the atoms. At the conduction-band bottom it is so large that the named shells are a poor description. Most metals' empty p shells aren't projected on, so their neighbours' counts and shares take in part of that weight.", "The remaining notes are on the crystal's structure and ground state.", "The crystal's relaxation began in space group P1 with 12 atoms in the primitive cell, and ended within 0.03 Å of the higher symmetry of space group C2."]}, "run_times": {"this_property": ["Our DFT code, r²SCAN single point with density of states (12 atoms, 100 k-points, 880-point k-mesh for the density of states): 2.5 min on 16 vCPUs (Intel Xeon)."]}}